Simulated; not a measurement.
{"property": "local vibrational modes of a defect", "host": "bixbyite Y₂O₃", "formula": "Y2O3", "defect": "Al on a site of Y paired with an interstitial O", "symbol": "Al_Y–O_i", "charge": "+2", "space_group_of_the_host": "Ia-3", "series": ["Local modes of an interstitial O paired with another defect, in bixbyite Y₂O₃", "Local modes of Al_Y–O_i in bixbyite Y₂O₃, by charge", "Local modes of Al_Y–O_i(+2) across hosts"], "method": "Every value is calculated by DFT, and not measured, in the plane-wave PAW program VASP 6.6.1, and is in the meta-GGA r²SCAN unless it's under another method's name. The cell has 80 sites, on the lattice of r²SCAN in our DFT code, with one mean-value k-point, a cutoff of 500 eV and the PAW files Al, O_GW_new and Y_sv. Its charge has a uniform background, and its forces no correction for that. Each run began with a rough one in PBEsol, from neutral atoms, whose mismatch in charge can set off a BRMIX warning there. The form and spin that it starts from were the lowest at this charge in HSE06, in a search of many sites, shapes and spins in our DFT code, on an earlier build, in which this charge is stable for some Fermi levels. That leaves out states whose carrier spreads into the host's bands. Such a search misses a lower form in about 4% of cases. r²SCAN relaxed that start, and moved each light atom (O#1 and Al#2) by ±0.02 Å along three axes. The other force constants began as the perfect supercell's in r²SCAN, with guessed springs for new bonds. Those that a local mode needs were then calculated, by further moves along it, until at least 95% of it lay along calculated moves. That analysis is by our own code. To compare methods, the screened hybrid HSE06 and the GGAs PBEsol and RPBE were each set to relax the defect in that cell, and to move it there along the highest of those modes, up to three (only the highest of a degenerate set), allowing for a small change in their shape. All keep that one lattice. Each method's own would change its values. There is no dispersion term, spin–orbit coupling, temperature or zero-point expansion of the lattice.", "lab_check": "For modes of heavier atoms, r²SCAN passed a check against 45 measured lines in semiconductors, with none in an oxide. It found no mode for one. Its harmonic values of the rest were 2.0% off on average and 9% at worst, and its changes between defects in one host were 8% off, with the right sign in 269 of the 270 that were over 3%. HSE06 was about 2% off, and PBEsol and RPBE 3 to 4% too low. Over both H and heavier atoms, 45 isotope shifts were 4.6% off. Most of the measured lines were read in abstracts, reviews and tables, and no mode in a gap of the host's bands was among them.", "known_error": "In 95 defects in oxides, nitrides and other crystals with wide gaps, a cell of about twice this size changed local modes by 0.5% on average and 2.6% at most, but for one that relaxed otherwise. A 2×2×2 k-mesh changed those of about 120 defects by 0.2% on average and 3% at most. Harder PAW files at 950 eV changed 115 defects' modes by 0.5% on average and 7% at most. Moving every atom changed three defects' by at most 0.2%. A mode near a band's edge can count as local in one cell and not in another, and one can be missed if it's weakly localised, above all in a gap, or if it lies mostly on a displaced neighbour. Under 1,000 cm⁻¹ HSE06's values, which come from its forces, are now and then rough. ", "definitions": "A local mode here lies outside the perfect crystal's phonon bands (over 1% above their top, or in a gap and 2.5% clear of them), and has at least 30% of its kinetic energy on the light atoms and their neighbours. The defect's other atoms may have modes of their own, which are given apart, and only where they were calculated and lie over 2% above the bands. The point group is that of the atoms within about 3 Å of the defect, to 0.05 Å. Modes that it makes degenerate are given as one, at their mean, since the cell's shape and its k-points can split them, and can lower the point group too. Wavenumbers are harmonic unless they're called anharmonic, and are for each element's commonest isotope. Whether a mode shows in infrared absorption or Raman scattering isn't calculated. A light atom's force constants and own wavenumbers are with every other atom held, along its three principal axes, and aren't lines of a spectrum. Its quartiles are those of the wavenumbers among which its kinetic energy along that axis is shared once all atoms move. Inside the host's bands these are rough, since they rest mostly on the perfect crystal's force constants, and are no sharp lines. A small v is a vacancy.", "notes": ["In the search this charge was not stable in r²SCAN, so it may not occur in equilibrium.", "RPBE has no value for a mode that may mix strongly with others in that method, or that it found unstable."], "structure_in_r²SCAN": {"shape": "One O lies between the sites, with 2 O at 1.45 to 1.46 Å, 1 Al at 1.93 Å and 1 Y at 3.07 Å. One Al lies 0.71 Å from a 6-fold site of Y, with 5 O at 1.84 to 1.96 Å. Those two atoms are 1.93 Å apart.", "point_group": "C1", "atoms_Å": {"O#1": "0.000 0.000 0.000", "Al#2": "1.875 0.366 0.272", "O#3": "-0.576 -0.404 1.270", "O#4": "-0.553 1.221 -0.585", "O#5": "2.402 1.691 -0.885", "O#6": "2.391 -0.962 1.433", "O#7": "1.931 1.623 1.703", "O#8": "2.047 -0.916 -1.203", "Y#9": "-1.902 -2.336 0.580"}, "largest_force_left_eV/Å": 0.008}, "electrons_in_r²SCAN": {"net_spin_μB": 0, "least_gap_within_one_spin_at_the_k_point_eV": 3.29, "energies_of_other_net_spins_above_it_unrelaxed_eV": {"2 μB": 2.91}}, "top_of_the_host's_phonon_bands_in_r²SCAN": "619 cm⁻¹, from the force constants of a perfect cell of 160 sites. Those lack the long-range field of the longest longitudinal optical waves, which may lie higher, or in a gap. Without that field a gap among the optical bands can also close, and a mode in it then isn't listed.", "local_modes": [{"r²SCAN_wavenumber_cm⁻¹": 899, "degeneracy": 1, "lies": "45% above the host's phonon bands", "shares_of_its_kinetic_energy": {"O#1": 0.53, "O#3": 0.24, "O#4": 0.21}, "moves_for_a_longest_of_1": {"O#1": "0.83 -0.40 -0.38", "Al#2": "-0.08 -0.04 -0.04", "O#3": "-0.40 -0.01 0.54", "O#4": "-0.38 0.51 -0.07"}, "changes_of_bonds_with_those_moves": {"O#1–O#3": 1.19, "O#1–O#4": 1.09, "O#1–Al#2": -0.78, "O#1–Y#9": 0.29}, "direction_of_O#1's_move": "21° from a ⟨111⟩ direction", "isotopes_in_r²SCAN": [{"change": "¹⁸O in place of ¹⁶O at O#1", "wavenumber_cm⁻¹": 872, "shift_cm⁻¹": -26.6}], "by_method_cm⁻¹": {"r²SCAN": 899, "HSE06": 1001, "PBEsol": 870, "RPBE": 842}, "methods'_range_as_%_of_their_mean": 17.6}, {"r²SCAN_wavenumber_cm⁻¹": 680, "degeneracy": 1, "lies": "10% above the host's phonon bands", "shares_of_its_kinetic_energy": {"O#1": 0.29, "O#3": 0.15, "O#4": 0.14, "Al#2": 0.13, "O#6": 0.05, "O#5": 0.05}, "moves_for_a_longest_of_1": {"O#1": "0.05 -0.67 0.74", "Al#2": "-0.01 -0.37 0.36", "O#3": "0.31 0.17 -0.62", "O#4": "-0.34 0.58 -0.21", "O#5": "0.02 0.26 -0.32", "O#6": "-0.02 0.27 -0.33", "O#7": "0.00 0.08 -0.06", "O#8": "0.01 0.08 -0.05"}, "changes_of_bonds_with_those_moves": {"O#1–O#3": -1.53, "O#1–O#4": 1.57, "O#1–Y#9": -0.63, "Al#2–O#5": 0.9, "Al#2–O#6": -0.9}, "direction_of_O#1's_move": "4° from a ⟨110⟩ direction", "isotopes_in_r²SCAN": [{"change": "¹⁸O in place of ¹⁶O at O#1", "wavenumber_cm⁻¹": 671, "shift_cm⁻¹": -9.4}], "by_method_cm⁻¹": {"r²SCAN": 680, "HSE06": 857, "PBEsol": 643, "RPBE": 641}, "methods'_range_as_%_of_their_mean": 30.6}, {"r²SCAN_wavenumber_cm⁻¹": 640, "degeneracy": 1, "lies": "3% above the host's phonon bands, but so near them that the longest longitudinal optical waves, which the cell lacks, may reach it", "shares_of_its_kinetic_energy": {"Al#2": 0.26, "O#5": 0.17, "O#1": 0.14, "O#6": 0.14, "O#4": 0.07, "O#3": 0.07}, "moves_for_a_longest_of_1": {"O#1": "-0.04 0.63 -0.67", "Al#2": "-0.02 -0.71 0.63", "O#3": "-0.31 -0.11 0.53", "O#4": "0.36 -0.51 0.16", "O#5": "0.21 0.59 -0.78", "O#6": "-0.20 0.62 -0.62", "O#7": "-0.04 0.07 0.03", "O#8": "0.03 0.14 -0.06"}, "changes_of_bonds_with_those_moves": {"O#1–O#3": 1.36, "O#1–O#4": -1.43, "O#1–Y#9": 0.6, "Al#2–O#5": 1.89, "Al#2–O#6": -1.8}, "direction_of_Al#2's_move": "3° from a ⟨110⟩ direction", "isotopes_in_r²SCAN": [{"change": "¹⁸O in place of ¹⁶O at O#1", "wavenumber_cm⁻¹": 633, "shift_cm⁻¹": -6.2}], "by_method_cm⁻¹": {"r²SCAN": 640, "HSE06": 653, "PBEsol": 601}, "methods'_range_as_%_of_their_mean": 8.2}], "light_atoms_in_r²SCAN": [{"atom": "O#1", "neighbours_Å": {"O#3": 1.452, "O#4": 1.463, "Al#2": 1.929, "Y#9": 3.067}, "principal_axes": [{"axis": "-0.86 0.37 0.35", "force_constant_eV/Å²": 29.3, "own_wavenumber_cm⁻¹": 705, "quartiles_cm⁻¹": [360, 900, 900]}, {"axis": "0.03 -0.65 0.76", "force_constant_eV/Å²": 14.6, "own_wavenumber_cm⁻¹": 498, "quartiles_cm⁻¹": [200, 550, 680]}, {"axis": "0.51 0.66 0.55", "force_constant_eV/Å²": 7.75, "own_wavenumber_cm⁻¹": 363, "quartiles_cm⁻¹": [240, 340, 430]}]}, {"atom": "Al#2", "neighbours_Å": {"O#5": 1.837, "O#6": 1.837, "O#7": 1.906, "O#1": 1.929, "O#8": 1.962}, "principal_axes": [{"axis": "-0.05 -0.75 0.66", "force_constant_eV/Å²": 25.1, "own_wavenumber_cm⁻¹": 503, "quartiles_cm⁻¹": [310, 460, 640]}, {"axis": "0.94 0.19 0.29", "force_constant_eV/Å²": 18.5, "own_wavenumber_cm⁻¹": 432, "quartiles_cm⁻¹": [260, 440, 540]}, {"axis": "-0.34 0.63 0.70", "force_constant_eV/Å²": 13.6, "own_wavenumber_cm⁻¹": 370, "quartiles_cm⁻¹": [290, 340, 410]}]}], "bonds_by_method_Å": {"mean from O#1 to O#3 and O#4": {"r²SCAN": 1.457, "HSE06": 1.419, "PBEsol": 1.458, "RPBE": 1.477}, "mean from Al#2 to O#5, O#6 and O#7": {"r²SCAN": 1.86, "HSE06": 1.861, "PBEsol": 1.872, "RPBE": 1.873}}, "host_crystal": {"primitive_cell_Å": ["5.3045 5.3045 5.3045", "5.3045 -5.3045 -5.3045", "-5.3045 5.3045 -5.3045"], "supercell_matrices": {"80 sites": [[1, 0, 1], [0, 1, 1], [-1, -1, 0]]}}, "run_times": ["r²SCAN relaxation, force constants and local modes, in VASP, in the small cell (81 atoms): 5,764 s on 16 vCPUs (AMD EPYC).", "HSE06 relaxation and displacements, in VASP, in the small cell (81 atoms): 5,695 s on 32 vCPUs (AMD EPYC).", "PBEsol relaxation and displacements, in VASP, in the small cell (81 atoms): 877 s on 16 vCPUs (AMD EPYC).", "RPBE relaxation and displacements, in VASP, in the small cell (81 atoms): 791 s on 16 vCPUs (Intel Xeon).", "r²SCAN single point at another spin, in VASP, in the small cell (81 atoms): 326 s on 16 vCPUs (AMD EPYC)."]}